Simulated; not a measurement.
{"series": "Thermal ALD from Ni(Me-amd)2 and Si2Cl6 and then H2", "what_changes": "the film or its face", "about": "These values are gathered from the members' own records, and the series may have further members that aren't given here. A pair of members is compared in the methods that have both. The methods disagree on it if two put it in opposite orders, each by more than any stated margin, and it's otherwise too close to tell if one is within that margin. Signs are counted likewise. A percentage is null where the mean size is within the margin. Agreement between methods doesn't show that they're right.", "quantities": [{"quantity": "the lowest temperature at which the precursor by itself goes on depositing its metal, or a carbide, nitride, oxide or phosphide of it, in K", "methods_and_checks": ["Our own mean-field simulations of thermal ALD on one face of the film, every 25 °C from 50 to 650 °C, with rate constants from plane-wave DFT: rev-vdW-DF2's structures and vibrations, and each functional's single points. Doses are 10 Pa of the precursor for 2 s and 100 Pa of each co-reactant for 10 s. optB88-vdW is close kin to rev-vdW-DF2, and RPBE has no dispersion, which can give a molecule a false barrier to landing. The model has only the film's own surface and buries free carbon only where a quantity says so, so it can miss the decomposition that ends a real window. It assumes that by-products never return, so that an uphill cycle can run, that a dose of Si or B limits itself, and that just one layer of a compound film can react in a cycle, and mixes freely. It also assumes that H and a co-reactant's own species don't crowd the precursor's, though in DFT's layers they do. Many windows rest on that, so a note gives rev-vdW-DF2's value with shared crowding where it differs. Each cycle has its own list of steps, whose choice can change a carbon-bearing precursor's growth hundreds of times, and decide whether there is any. A full layer can jam, since a step's products need their whole size in it, which can give a false lack of growth. Growth can be very sensitive to those sizes: making one residue 7% smaller cut one cycle's a hundredfold, and giving fragments that differ only in H their own sizes, in place of one, moved some onsets by over 200 K, in several functionals alike. Growth counts as the film's where it's near its composition, the precursor doesn't go on depositing with its residues, and no one foreign solid stays favoured, with over one atom a nm² of its foreign elements on the face, through all the doses (in unlimited growth, the precursor's) of the last cycle, or of most of the last ones where they swing. One usually is after some dose, so a real film may be impure. Growth doesn't count as self-limited where a longer dose of the precursor, or of a co-reactant with Al or Zn, was found to raise the deposit steeply, to several layers. All four functionals put every checked deposition from a halide, a carbonyl or RuO4 too far uphill, by about half of its enthalpy's mean size, so a lack of growth, or etching, may be false even where they agree. This model missed our pass mark against published processes (70% of each outcome right, and temperatures within 50 K, better than guessing their median and 75% in order). So did an earlier version, whose cases guided its changes. It ran at its own doses, on flat faces, and is fitted to no case, but wasn't built blind to any. Growth counted, self-limited or not, at any temperature that the paper tried, unless one foreign solid stayed favoured. The figures are rev-vdW-DF2's. Its new cases are too few for a pass. Of 6 processes that grew the metal, it grew it in 3, but all of those are just old cases with one more dose. In 6 that grew an oxide or a nitride, it grew no metal, but nothing else either. For 7 precursors, its temperatures of decomposition were a mean 219 K from the published ones (42% of the absolute temperature; +162 K with its sign), or 120 K (23%; +40 K) if their carbon can become graphite, against 85 K for guessing their median. Many of the published ones are only upper bounds, and one is disputed. On the old cases, which are no test of the changes, it grew the metal in 19 of the 24 that did (RPBE in 4, and rev-vdW-DF2 in 2 if every adsorbate crowds every other), and wrongly in 3 of the 11 that didn't. It was off by 78 K (16%; +58 K) in 18 lowest reported temperatures of growth, against 47 K for guessing, and by 267 K (50%; +255 K) in 8 of decomposition, or 126 K (24%; +37 K) with graphite, against 86 K. Temperatures outside 50 to 650 °C count as those ends, and without graphite 9 of the 15 precursors didn't decompose below 650 °C. Most of the processes that grew the metal burn the ligands of Ru, Rh or Ir, and none confirms the model's growth from a chloride, or of a silicide or an aluminide. The model also missed our pass mark on published processes for Co, Cu, Ni, Pt, W and four nitrides, with no silicide or aluminide among them. They were listed beforehand, but the model was then changed after runs on closely related cycles, and a few weren't calculated. In rev-vdW-DF2 it grew the metal in 13 of 15 that did (7 if every adsorbate crowds every other, and 4 in RPBE), though two of those were only a Cu precursor's own decomposition. The count stayed at 13 until more of nitrogen's steps were added, which made it 14, but that came after these results had been seen, so the gain is no test. It grew the metal in just 2 of 12 more that had been set aside as poorer tests. It grew a conducting nitride in 2 of 10 that did, and only from 450 °C. Of 28 that gave an oxide, another nitride or nothing, it wrongly grew the conductor in 11 (4 with that crowding), and nothing in 14. With O₂ or O₃ as the only co-reactant, all 12 processes of Co, Cu, Ni and W really gave oxides, but it gave the metal in 7. It was off by a mean 122 K (23% of the absolute temperature; +89 K with its sign) in 11 lowest reported temperatures of growth, most of all on the nitrides, against 79 K for guessing their median. In 11 temperatures of decomposition, many only bounds and none on Cu or Ni, it was off by 264 K (51%; +264 K), or 135 K (26%; +84 K) with graphite, against 66 K. Those figures count as 650 °C the 2 that didn't grow below that, and the 7 that didn't decompose (1 with graphite)."], "members": [{"member": "NiSi(010)", "note": "Any metal from the precursor by itself grows at this compound face's rates, though it would soon cover the face, so such growth may be false. As the precursor lands, a ligand already lets go of much of its hold on the metal, so its binding includes that, and its first barriers aren't those of the whole molecule. Whether a search finds such a form is partly chance, and can make similar precursors' binding differ by over 2 eV. The precursor's carbon has no sink in the model's main runs, so any that stays shuts the face, and limits the growth by assumption. A lack of deposition by the precursor alone, or a window's upper end, is therefore no sign that it's stable. In the other limit, if its carbon can also become graphite with no barrier, which may be too easy, the precursor alone first goes on depositing at 175 °C in rev-vdW-DF2. Only bare C atoms and chains become graphite, so any other fragments can jam the face, and delay that by over 100 K. Near or below the simulated amounts of Ni*, DFT's layers rebuild the face or react, so their saturation is unsure, and a real face may go on reacting.", "rev-vdW-DF2": 448.0, "r²SCAN+rVV10": 473.0, "optB88-vdW": 448.0, "RPBE": 423.0}, {"member": "NiSi(111)", "note": "With shared crowding, 448 K. Any metal from the precursor by itself grows at this compound face's rates, though it would soon cover the face, so such growth may be false. As the precursor lands, a ligand already lets go of much of its hold on the metal, so its binding includes that, and its first barriers aren't those of the whole molecule. Whether a search finds such a form is partly chance, and can make similar precursors' binding differ by over 2 eV. The precursor's carbon has no sink in the model's main runs, so any that stays shuts the face, and limits the growth by assumption. A lack of deposition by the precursor alone, or a window's upper end, is therefore no sign that it's stable. In the other limit, if its carbon can also become graphite with no barrier, which may be too easy, the precursor alone first goes on depositing at 150 °C in rev-vdW-DF2. Only bare C atoms and chains become graphite, so any other fragments can jam the face, and delay that by over 100 K.", "rev-vdW-DF2": 423.0, "r²SCAN+rVV10": 423.0, "optB88-vdW": 448.0, "RPBE": 523.0}, {"member": "NiSi₂(111)", "note": "With shared crowding, 748 K. Any metal from the precursor by itself grows at this compound face's rates, though it would soon cover the face, so such growth may be false. As the precursor lands, a ligand already lets go of much of its hold on the metal, so its binding includes that, and its first barriers aren't those of the whole molecule. Whether a search finds such a form is partly chance, and can make similar precursors' binding differ by over 2 eV. The precursor's carbon has no sink in the model's main runs, so any that stays shuts the face, and limits the growth by assumption. A lack of deposition by the precursor alone, or a window's upper end, is therefore no sign that it's stable. In the other limit, if its carbon can also become graphite with no barrier, which may be too easy, the precursor alone first goes on depositing at 325 °C in rev-vdW-DF2. Only bare C atoms and chains become graphite, so any other fragments can jam the face, and delay that by over 100 K. Near or below the simulated amounts of Ni*, DFT's layers rebuild the face or react, so their saturation is unsure, and a real face may go on reacting.", "rev-vdW-DF2": 598.0, "r²SCAN+rVV10": 623.0, "optB88-vdW": 573.0, "RPBE": 673.0}, {"member": "δ-Ni₂Si(100)", "note": "Perhaps lower in rev-vdW-DF2, r²SCAN+rVV10, optB88-vdW and RPBE. Any metal from the precursor by itself grows at this compound face's rates, though it would soon cover the face, so such growth may be false. As the precursor lands, a ligand already lets go of much of its hold on the metal, so its binding includes that, and its first barriers aren't those of the whole molecule. Whether a search finds such a form is partly chance, and can make similar precursors' binding differ by over 2 eV. The precursor's carbon has no sink in the model's main runs, so any that stays shuts the face, and limits the growth by assumption. A lack of deposition by the precursor alone, or a window's upper end, is therefore no sign that it's stable. In the other limit, if its carbon can also become graphite with no barrier, which may be too easy, the precursor alone first goes on depositing at 50 °C in rev-vdW-DF2. Only bare C atoms and chains become graphite, so any other fragments can jam the face, and delay that by over 100 K.", "rev-vdW-DF2": 323.0, "r²SCAN+rVV10": 323.0, "optB88-vdW": 323.0, "RPBE": 323.0}], "agreement": {"margin": 25.0, "all methods but RPBE": {"on_each_member's_sign": {"agree": 4, "disagree": 0}, "on_each_pair's_order": {"agree": 5, "disagree": 0, "too_close_to_tell": 1}}, "all methods": {"on_each_member's_sign": {"agree": 4, "disagree": 0}, "on_each_pair's_order": {"agree": 5, "disagree": 1}}, "r²SCAN+rVV10 against rev-vdW-DF2": {"on_each_member's_sign": {"agree": 4, "disagree": 0}, "on_each_pair's_order": {"agree": 5, "disagree": 0, "too_close_to_tell": 1}, "mean_difference": 12.5, "mean_absolute_difference_as_percent_of_the_mean_size": 2.8, "mean_absolute_difference_in_changes_between_members_as_percent_of_their_mean_size": 11.8}, "optB88-vdW against rev-vdW-DF2": {"on_each_member's_sign": {"agree": 4, "disagree": 0}, "on_each_pair's_order": {"agree": 5, "disagree": 0, "too_close_to_tell": 1}, "mean_difference": 0.0, "mean_absolute_difference_as_percent_of_the_mean_size": 2.8, "mean_absolute_difference_in_changes_between_members_as_percent_of_their_mean_size": 17.6}, "RPBE against rev-vdW-DF2": {"on_each_member's_sign": {"agree": 4, "disagree": 0}, "on_each_pair's_order": {"agree": 5, "disagree": 0, "too_close_to_tell": 1}, "mean_difference": 37.5, "mean_absolute_difference_as_percent_of_the_mean_size": 11.2, "mean_absolute_difference_in_changes_between_members_as_percent_of_their_mean_size": 52.9}}}, {"quantity": "the lowest temperature at which one dose of the precursor by itself leaves a C atom a nm² in broken ligands, in K", "methods_and_checks": ["Our own mean-field simulations of thermal ALD on one face of the film, every 25 °C from 50 to 650 °C, with rate constants from plane-wave DFT: rev-vdW-DF2's structures and vibrations, and each functional's single points. Doses are 10 Pa of the precursor for 2 s and 100 Pa of each co-reactant for 10 s. optB88-vdW is close kin to rev-vdW-DF2, and RPBE has no dispersion, which can give a molecule a false barrier to landing. The model has only the film's own surface and buries free carbon only where a quantity says so, so it can miss the decomposition that ends a real window. It assumes that by-products never return, so that an uphill cycle can run, that a dose of Si or B limits itself, and that just one layer of a compound film can react in a cycle, and mixes freely. It also assumes that H and a co-reactant's own species don't crowd the precursor's, though in DFT's layers they do. Many windows rest on that, so a note gives rev-vdW-DF2's value with shared crowding where it differs. Each cycle has its own list of steps, whose choice can change a carbon-bearing precursor's growth hundreds of times, and decide whether there is any. A full layer can jam, since a step's products need their whole size in it, which can give a false lack of growth. Growth can be very sensitive to those sizes: making one residue 7% smaller cut one cycle's a hundredfold, and giving fragments that differ only in H their own sizes, in place of one, moved some onsets by over 200 K, in several functionals alike. Growth counts as the film's where it's near its composition, the precursor doesn't go on depositing with its residues, and no one foreign solid stays favoured, with over one atom a nm² of its foreign elements on the face, through all the doses (in unlimited growth, the precursor's) of the last cycle, or of most of the last ones where they swing. One usually is after some dose, so a real film may be impure. Growth doesn't count as self-limited where a longer dose of the precursor, or of a co-reactant with Al or Zn, was found to raise the deposit steeply, to several layers. All four functionals put every checked deposition from a halide, a carbonyl or RuO4 too far uphill, by about half of its enthalpy's mean size, so a lack of growth, or etching, may be false even where they agree. This model missed our pass mark against published processes (70% of each outcome right, and temperatures within 50 K, better than guessing their median and 75% in order). So did an earlier version, whose cases guided its changes. It ran at its own doses, on flat faces, and is fitted to no case, but wasn't built blind to any. Growth counted, self-limited or not, at any temperature that the paper tried, unless one foreign solid stayed favoured. The figures are rev-vdW-DF2's. Its new cases are too few for a pass. Of 6 processes that grew the metal, it grew it in 3, but all of those are just old cases with one more dose. In 6 that grew an oxide or a nitride, it grew no metal, but nothing else either. For 7 precursors, its temperatures of decomposition were a mean 219 K from the published ones (42% of the absolute temperature; +162 K with its sign), or 120 K (23%; +40 K) if their carbon can become graphite, against 85 K for guessing their median. Many of the published ones are only upper bounds, and one is disputed. On the old cases, which are no test of the changes, it grew the metal in 19 of the 24 that did (RPBE in 4, and rev-vdW-DF2 in 2 if every adsorbate crowds every other), and wrongly in 3 of the 11 that didn't. It was off by 78 K (16%; +58 K) in 18 lowest reported temperatures of growth, against 47 K for guessing, and by 267 K (50%; +255 K) in 8 of decomposition, or 126 K (24%; +37 K) with graphite, against 86 K. Temperatures outside 50 to 650 °C count as those ends, and without graphite 9 of the 15 precursors didn't decompose below 650 °C. Most of the processes that grew the metal burn the ligands of Ru, Rh or Ir, and none confirms the model's growth from a chloride, or of a silicide or an aluminide. The model also missed our pass mark on published processes for Co, Cu, Ni, Pt, W and four nitrides, with no silicide or aluminide among them. They were listed beforehand, but the model was then changed after runs on closely related cycles, and a few weren't calculated. In rev-vdW-DF2 it grew the metal in 13 of 15 that did (7 if every adsorbate crowds every other, and 4 in RPBE), though two of those were only a Cu precursor's own decomposition. The count stayed at 13 until more of nitrogen's steps were added, which made it 14, but that came after these results had been seen, so the gain is no test. It grew the metal in just 2 of 12 more that had been set aside as poorer tests. It grew a conducting nitride in 2 of 10 that did, and only from 450 °C. Of 28 that gave an oxide, another nitride or nothing, it wrongly grew the conductor in 11 (4 with that crowding), and nothing in 14. With O₂ or O₃ as the only co-reactant, all 12 processes of Co, Cu, Ni and W really gave oxides, but it gave the metal in 7. It was off by a mean 122 K (23% of the absolute temperature; +89 K with its sign) in 11 lowest reported temperatures of growth, most of all on the nitrides, against 79 K for guessing their median. In 11 temperatures of decomposition, many only bounds and none on Cu or Ni, it was off by 264 K (51%; +264 K), or 135 K (26%; +84 K) with graphite, against 66 K. Those figures count as 650 °C the 2 that didn't grow below that, and the 7 that didn't decompose (1 with graphite)."], "members": [{"member": "NiSi(010)", "note": "Perhaps lower in rev-vdW-DF2, r²SCAN+rVV10, optB88-vdW and RPBE. With shared crowding, 348 K. Any metal from the precursor by itself grows at this compound face's rates, though it would soon cover the face, so such growth may be false. As the precursor lands, a ligand already lets go of much of its hold on the metal, so its binding includes that, and its first barriers aren't those of the whole molecule. Whether a search finds such a form is partly chance, and can make similar precursors' binding differ by over 2 eV. The precursor's carbon has no sink in the model's main runs, so any that stays shuts the face, and limits the growth by assumption. A lack of deposition by the precursor alone, or a window's upper end, is therefore no sign that it's stable. In the other limit, if its carbon can also become graphite with no barrier, which may be too easy, the precursor alone first goes on depositing at 175 °C in rev-vdW-DF2. Only bare C atoms and chains become graphite, so any other fragments can jam the face, and delay that by over 100 K. Near or below the simulated amounts of Ni*, DFT's layers rebuild the face or react, so their saturation is unsure, and a real face may go on reacting.", "rev-vdW-DF2": 323.0, "r²SCAN+rVV10": 323.0, "optB88-vdW": 323.0, "RPBE": 323.0}, {"member": "NiSi(111)", "note": "Perhaps lower in rev-vdW-DF2, r²SCAN+rVV10, optB88-vdW and RPBE. Any metal from the precursor by itself grows at this compound face's rates, though it would soon cover the face, so such growth may be false. As the precursor lands, a ligand already lets go of much of its hold on the metal, so its binding includes that, and its first barriers aren't those of the whole molecule. Whether a search finds such a form is partly chance, and can make similar precursors' binding differ by over 2 eV. The precursor's carbon has no sink in the model's main runs, so any that stays shuts the face, and limits the growth by assumption. A lack of deposition by the precursor alone, or a window's upper end, is therefore no sign that it's stable. In the other limit, if its carbon can also become graphite with no barrier, which may be too easy, the precursor alone first goes on depositing at 150 °C in rev-vdW-DF2. Only bare C atoms and chains become graphite, so any other fragments can jam the face, and delay that by over 100 K.", "rev-vdW-DF2": 323.0, "r²SCAN+rVV10": 323.0, "optB88-vdW": 323.0, "RPBE": 323.0}, {"member": "NiSi₂(111)", "note": "Perhaps lower in rev-vdW-DF2, r²SCAN+rVV10, optB88-vdW and RPBE. With shared crowding, 398 K. Any metal from the precursor by itself grows at this compound face's rates, though it would soon cover the face, so such growth may be false. As the precursor lands, a ligand already lets go of much of its hold on the metal, so its binding includes that, and its first barriers aren't those of the whole molecule. Whether a search finds such a form is partly chance, and can make similar precursors' binding differ by over 2 eV. The precursor's carbon has no sink in the model's main runs, so any that stays shuts the face, and limits the growth by assumption. A lack of deposition by the precursor alone, or a window's upper end, is therefore no sign that it's stable. In the other limit, if its carbon can also become graphite with no barrier, which may be too easy, the precursor alone first goes on depositing at 325 °C in rev-vdW-DF2. Only bare C atoms and chains become graphite, so any other fragments can jam the face, and delay that by over 100 K. Near or below the simulated amounts of Ni*, DFT's layers rebuild the face or react, so their saturation is unsure, and a real face may go on reacting.", "rev-vdW-DF2": 323.0, "r²SCAN+rVV10": 323.0, "optB88-vdW": 323.0, "RPBE": 323.0}, {"member": "δ-Ni₂Si(100)", "note": "Perhaps lower in rev-vdW-DF2, r²SCAN+rVV10, optB88-vdW and RPBE. Any metal from the precursor by itself grows at this compound face's rates, though it would soon cover the face, so such growth may be false. As the precursor lands, a ligand already lets go of much of its hold on the metal, so its binding includes that, and its first barriers aren't those of the whole molecule. Whether a search finds such a form is partly chance, and can make similar precursors' binding differ by over 2 eV. The precursor's carbon has no sink in the model's main runs, so any that stays shuts the face, and limits the growth by assumption. A lack of deposition by the precursor alone, or a window's upper end, is therefore no sign that it's stable. In the other limit, if its carbon can also become graphite with no barrier, which may be too easy, the precursor alone first goes on depositing at 50 °C in rev-vdW-DF2. Only bare C atoms and chains become graphite, so any other fragments can jam the face, and delay that by over 100 K.", "rev-vdW-DF2": 323.0, "r²SCAN+rVV10": 323.0, "optB88-vdW": 323.0, "RPBE": 323.0}], "agreement": {"margin": 25.0, "all methods but RPBE": {"on_each_member's_sign": {"agree": 4, "disagree": 0}, "on_each_pair's_order": {"agree": 0, "disagree": 0, "too_close_to_tell": 6}}, "all methods": {"on_each_member's_sign": {"agree": 4, "disagree": 0}, "on_each_pair's_order": {"agree": 0, "disagree": 0, "too_close_to_tell": 6}}, "r²SCAN+rVV10 against rev-vdW-DF2": {"on_each_member's_sign": {"agree": 4, "disagree": 0}, "on_each_pair's_order": {"agree": 0, "disagree": 0, "too_close_to_tell": 6}, "mean_difference": 0.0, "mean_absolute_difference_as_percent_of_the_mean_size": 0.0, "mean_absolute_difference_in_changes_between_members_as_percent_of_their_mean_size": null}, "optB88-vdW against rev-vdW-DF2": {"on_each_member's_sign": {"agree": 4, "disagree": 0}, "on_each_pair's_order": {"agree": 0, "disagree": 0, "too_close_to_tell": 6}, "mean_difference": 0.0, "mean_absolute_difference_as_percent_of_the_mean_size": 0.0, "mean_absolute_difference_in_changes_between_members_as_percent_of_their_mean_size": null}, "RPBE against rev-vdW-DF2": {"on_each_member's_sign": {"agree": 4, "disagree": 0}, "on_each_pair's_order": {"agree": 0, "disagree": 0, "too_close_to_tell": 6}, "mean_difference": 0.0, "mean_absolute_difference_as_percent_of_the_mean_size": 0.0, "mean_absolute_difference_in_changes_between_members_as_percent_of_their_mean_size": null}}}, {"quantity": "the lowest temperature at which the precursor by itself goes on depositing if its carbon can also become graphite with no barrier, in K", "methods_and_checks": ["Our own mean-field simulations of thermal ALD on one face of the film, every 25 °C from 50 to 650 °C, with rate constants from plane-wave DFT: rev-vdW-DF2's structures and vibrations, and each functional's single points. Doses are 10 Pa of the precursor for 2 s and 100 Pa of each co-reactant for 10 s. optB88-vdW is close kin to rev-vdW-DF2, and RPBE has no dispersion, which can give a molecule a false barrier to landing. The model has only the film's own surface and buries free carbon only where a quantity says so, so it can miss the decomposition that ends a real window. It assumes that by-products never return, so that an uphill cycle can run, that a dose of Si or B limits itself, and that just one layer of a compound film can react in a cycle, and mixes freely. It also assumes that H and a co-reactant's own species don't crowd the precursor's, though in DFT's layers they do. Many windows rest on that, so a note gives rev-vdW-DF2's value with shared crowding where it differs. Each cycle has its own list of steps, whose choice can change a carbon-bearing precursor's growth hundreds of times, and decide whether there is any. A full layer can jam, since a step's products need their whole size in it, which can give a false lack of growth. Growth can be very sensitive to those sizes: making one residue 7% smaller cut one cycle's a hundredfold, and giving fragments that differ only in H their own sizes, in place of one, moved some onsets by over 200 K, in several functionals alike. Growth counts as the film's where it's near its composition, the precursor doesn't go on depositing with its residues, and no one foreign solid stays favoured, with over one atom a nm² of its foreign elements on the face, through all the doses (in unlimited growth, the precursor's) of the last cycle, or of most of the last ones where they swing. One usually is after some dose, so a real film may be impure. Growth doesn't count as self-limited where a longer dose of the precursor, or of a co-reactant with Al or Zn, was found to raise the deposit steeply, to several layers. All four functionals put every checked deposition from a halide, a carbonyl or RuO4 too far uphill, by about half of its enthalpy's mean size, so a lack of growth, or etching, may be false even where they agree. This model missed our pass mark against published processes (70% of each outcome right, and temperatures within 50 K, better than guessing their median and 75% in order). So did an earlier version, whose cases guided its changes. It ran at its own doses, on flat faces, and is fitted to no case, but wasn't built blind to any. Growth counted, self-limited or not, at any temperature that the paper tried, unless one foreign solid stayed favoured. The figures are rev-vdW-DF2's. Its new cases are too few for a pass. Of 6 processes that grew the metal, it grew it in 3, but all of those are just old cases with one more dose. In 6 that grew an oxide or a nitride, it grew no metal, but nothing else either. For 7 precursors, its temperatures of decomposition were a mean 219 K from the published ones (42% of the absolute temperature; +162 K with its sign), or 120 K (23%; +40 K) if their carbon can become graphite, against 85 K for guessing their median. Many of the published ones are only upper bounds, and one is disputed. On the old cases, which are no test of the changes, it grew the metal in 19 of the 24 that did (RPBE in 4, and rev-vdW-DF2 in 2 if every adsorbate crowds every other), and wrongly in 3 of the 11 that didn't. It was off by 78 K (16%; +58 K) in 18 lowest reported temperatures of growth, against 47 K for guessing, and by 267 K (50%; +255 K) in 8 of decomposition, or 126 K (24%; +37 K) with graphite, against 86 K. Temperatures outside 50 to 650 °C count as those ends, and without graphite 9 of the 15 precursors didn't decompose below 650 °C. Most of the processes that grew the metal burn the ligands of Ru, Rh or Ir, and none confirms the model's growth from a chloride, or of a silicide or an aluminide. The model also missed our pass mark on published processes for Co, Cu, Ni, Pt, W and four nitrides, with no silicide or aluminide among them. They were listed beforehand, but the model was then changed after runs on closely related cycles, and a few weren't calculated. In rev-vdW-DF2 it grew the metal in 13 of 15 that did (7 if every adsorbate crowds every other, and 4 in RPBE), though two of those were only a Cu precursor's own decomposition. The count stayed at 13 until more of nitrogen's steps were added, which made it 14, but that came after these results had been seen, so the gain is no test. It grew the metal in just 2 of 12 more that had been set aside as poorer tests. It grew a conducting nitride in 2 of 10 that did, and only from 450 °C. Of 28 that gave an oxide, another nitride or nothing, it wrongly grew the conductor in 11 (4 with that crowding), and nothing in 14. With O₂ or O₃ as the only co-reactant, all 12 processes of Co, Cu, Ni and W really gave oxides, but it gave the metal in 7. It was off by a mean 122 K (23% of the absolute temperature; +89 K with its sign) in 11 lowest reported temperatures of growth, most of all on the nitrides, against 79 K for guessing their median. In 11 temperatures of decomposition, many only bounds and none on Cu or Ni, it was off by 264 K (51%; +264 K), or 135 K (26%; +84 K) with graphite, against 66 K. Those figures count as 650 °C the 2 that didn't grow below that, and the 7 that didn't decompose (1 with graphite)."], "members": [{"member": "NiSi(010)", "note": "Any metal from the precursor by itself grows at this compound face's rates, though it would soon cover the face, so such growth may be false. As the precursor lands, a ligand already lets go of much of its hold on the metal, so its binding includes that, and its first barriers aren't those of the whole molecule. Whether a search finds such a form is partly chance, and can make similar precursors' binding differ by over 2 eV. The precursor's carbon has no sink in the model's main runs, so any that stays shuts the face, and limits the growth by assumption. A lack of deposition by the precursor alone, or a window's upper end, is therefore no sign that it's stable. In the other limit, if its carbon can also become graphite with no barrier, which may be too easy, the precursor alone first goes on depositing at 175 °C in rev-vdW-DF2. Only bare C atoms and chains become graphite, so any other fragments can jam the face, and delay that by over 100 K. Near or below the simulated amounts of Ni*, DFT's layers rebuild the face or react, so their saturation is unsure, and a real face may go on reacting.", "rev-vdW-DF2": 448.0, "r²SCAN+rVV10": 473.0, "optB88-vdW": 448.0, "RPBE": 423.0}, {"member": "NiSi(111)", "note": "With shared crowding, 448 K. Any metal from the precursor by itself grows at this compound face's rates, though it would soon cover the face, so such growth may be false. As the precursor lands, a ligand already lets go of much of its hold on the metal, so its binding includes that, and its first barriers aren't those of the whole molecule. Whether a search finds such a form is partly chance, and can make similar precursors' binding differ by over 2 eV. The precursor's carbon has no sink in the model's main runs, so any that stays shuts the face, and limits the growth by assumption. A lack of deposition by the precursor alone, or a window's upper end, is therefore no sign that it's stable. In the other limit, if its carbon can also become graphite with no barrier, which may be too easy, the precursor alone first goes on depositing at 150 °C in rev-vdW-DF2. Only bare C atoms and chains become graphite, so any other fragments can jam the face, and delay that by over 100 K.", "rev-vdW-DF2": 423.0, "r²SCAN+rVV10": 423.0, "optB88-vdW": 448.0, "RPBE": 523.0}, {"member": "NiSi₂(111)", "note": "With shared crowding, 748 K. Any metal from the precursor by itself grows at this compound face's rates, though it would soon cover the face, so such growth may be false. As the precursor lands, a ligand already lets go of much of its hold on the metal, so its binding includes that, and its first barriers aren't those of the whole molecule. Whether a search finds such a form is partly chance, and can make similar precursors' binding differ by over 2 eV. The precursor's carbon has no sink in the model's main runs, so any that stays shuts the face, and limits the growth by assumption. A lack of deposition by the precursor alone, or a window's upper end, is therefore no sign that it's stable. In the other limit, if its carbon can also become graphite with no barrier, which may be too easy, the precursor alone first goes on depositing at 325 °C in rev-vdW-DF2. Only bare C atoms and chains become graphite, so any other fragments can jam the face, and delay that by over 100 K. Near or below the simulated amounts of Ni*, DFT's layers rebuild the face or react, so their saturation is unsure, and a real face may go on reacting.", "rev-vdW-DF2": 598.0, "r²SCAN+rVV10": 623.0, "optB88-vdW": 573.0, "RPBE": 673.0}, {"member": "δ-Ni₂Si(100)", "note": "Perhaps lower in rev-vdW-DF2, r²SCAN+rVV10, optB88-vdW and RPBE. Any metal from the precursor by itself grows at this compound face's rates, though it would soon cover the face, so such growth may be false. As the precursor lands, a ligand already lets go of much of its hold on the metal, so its binding includes that, and its first barriers aren't those of the whole molecule. Whether a search finds such a form is partly chance, and can make similar precursors' binding differ by over 2 eV. The precursor's carbon has no sink in the model's main runs, so any that stays shuts the face, and limits the growth by assumption. A lack of deposition by the precursor alone, or a window's upper end, is therefore no sign that it's stable. In the other limit, if its carbon can also become graphite with no barrier, which may be too easy, the precursor alone first goes on depositing at 50 °C in rev-vdW-DF2. Only bare C atoms and chains become graphite, so any other fragments can jam the face, and delay that by over 100 K.", "rev-vdW-DF2": 323.0, "r²SCAN+rVV10": 323.0, "optB88-vdW": 323.0, "RPBE": 323.0}], "agreement": {"margin": 25.0, "all methods but RPBE": {"on_each_member's_sign": {"agree": 4, "disagree": 0}, "on_each_pair's_order": {"agree": 5, "disagree": 0, "too_close_to_tell": 1}}, "all methods": {"on_each_member's_sign": {"agree": 4, "disagree": 0}, "on_each_pair's_order": {"agree": 5, "disagree": 1}}, "r²SCAN+rVV10 against rev-vdW-DF2": {"on_each_member's_sign": {"agree": 4, "disagree": 0}, "on_each_pair's_order": {"agree": 5, "disagree": 0, "too_close_to_tell": 1}, "mean_difference": 12.5, "mean_absolute_difference_as_percent_of_the_mean_size": 2.8, "mean_absolute_difference_in_changes_between_members_as_percent_of_their_mean_size": 11.8}, "optB88-vdW against rev-vdW-DF2": {"on_each_member's_sign": {"agree": 4, "disagree": 0}, "on_each_pair's_order": {"agree": 5, "disagree": 0, "too_close_to_tell": 1}, "mean_difference": 0.0, "mean_absolute_difference_as_percent_of_the_mean_size": 2.8, "mean_absolute_difference_in_changes_between_members_as_percent_of_their_mean_size": 17.6}, "RPBE against rev-vdW-DF2": {"on_each_member's_sign": {"agree": 4, "disagree": 0}, "on_each_pair's_order": {"agree": 5, "disagree": 0, "too_close_to_tell": 1}, "mean_difference": 37.5, "mean_absolute_difference_as_percent_of_the_mean_size": 11.2, "mean_absolute_difference_in_changes_between_members_as_percent_of_their_mean_size": 52.9}}}, {"quantity": "the width of the film's window of self-limited growth up to 400 °C, in K (25 for each temperature in it)", "methods_and_checks": ["Our own mean-field simulations of thermal ALD on one face of the film, every 25 °C from 50 to 650 °C, with rate constants from plane-wave DFT: rev-vdW-DF2's structures and vibrations, and each functional's single points. Doses are 10 Pa of the precursor for 2 s and 100 Pa of each co-reactant for 10 s. optB88-vdW is close kin to rev-vdW-DF2, and RPBE has no dispersion, which can give a molecule a false barrier to landing. The model has only the film's own surface and buries free carbon only where a quantity says so, so it can miss the decomposition that ends a real window. It assumes that by-products never return, so that an uphill cycle can run, that a dose of Si or B limits itself, and that just one layer of a compound film can react in a cycle, and mixes freely. It also assumes that H and a co-reactant's own species don't crowd the precursor's, though in DFT's layers they do. Many windows rest on that, so a note gives rev-vdW-DF2's value with shared crowding where it differs. Each cycle has its own list of steps, whose choice can change a carbon-bearing precursor's growth hundreds of times, and decide whether there is any. A full layer can jam, since a step's products need their whole size in it, which can give a false lack of growth. Growth can be very sensitive to those sizes: making one residue 7% smaller cut one cycle's a hundredfold, and giving fragments that differ only in H their own sizes, in place of one, moved some onsets by over 200 K, in several functionals alike. Growth counts as the film's where it's near its composition, the precursor doesn't go on depositing with its residues, and no one foreign solid stays favoured, with over one atom a nm² of its foreign elements on the face, through all the doses (in unlimited growth, the precursor's) of the last cycle, or of most of the last ones where they swing. One usually is after some dose, so a real film may be impure. Growth doesn't count as self-limited where a longer dose of the precursor, or of a co-reactant with Al or Zn, was found to raise the deposit steeply, to several layers. All four functionals put every checked deposition from a halide, a carbonyl or RuO4 too far uphill, by about half of its enthalpy's mean size, so a lack of growth, or etching, may be false even where they agree. This model missed our pass mark against published processes (70% of each outcome right, and temperatures within 50 K, better than guessing their median and 75% in order). So did an earlier version, whose cases guided its changes. It ran at its own doses, on flat faces, and is fitted to no case, but wasn't built blind to any. Growth counted, self-limited or not, at any temperature that the paper tried, unless one foreign solid stayed favoured. The figures are rev-vdW-DF2's. Its new cases are too few for a pass. Of 6 processes that grew the metal, it grew it in 3, but all of those are just old cases with one more dose. In 6 that grew an oxide or a nitride, it grew no metal, but nothing else either. For 7 precursors, its temperatures of decomposition were a mean 219 K from the published ones (42% of the absolute temperature; +162 K with its sign), or 120 K (23%; +40 K) if their carbon can become graphite, against 85 K for guessing their median. Many of the published ones are only upper bounds, and one is disputed. On the old cases, which are no test of the changes, it grew the metal in 19 of the 24 that did (RPBE in 4, and rev-vdW-DF2 in 2 if every adsorbate crowds every other), and wrongly in 3 of the 11 that didn't. It was off by 78 K (16%; +58 K) in 18 lowest reported temperatures of growth, against 47 K for guessing, and by 267 K (50%; +255 K) in 8 of decomposition, or 126 K (24%; +37 K) with graphite, against 86 K. Temperatures outside 50 to 650 °C count as those ends, and without graphite 9 of the 15 precursors didn't decompose below 650 °C. Most of the processes that grew the metal burn the ligands of Ru, Rh or Ir, and none confirms the model's growth from a chloride, or of a silicide or an aluminide. The model also missed our pass mark on published processes for Co, Cu, Ni, Pt, W and four nitrides, with no silicide or aluminide among them. They were listed beforehand, but the model was then changed after runs on closely related cycles, and a few weren't calculated. In rev-vdW-DF2 it grew the metal in 13 of 15 that did (7 if every adsorbate crowds every other, and 4 in RPBE), though two of those were only a Cu precursor's own decomposition. The count stayed at 13 until more of nitrogen's steps were added, which made it 14, but that came after these results had been seen, so the gain is no test. It grew the metal in just 2 of 12 more that had been set aside as poorer tests. It grew a conducting nitride in 2 of 10 that did, and only from 450 °C. Of 28 that gave an oxide, another nitride or nothing, it wrongly grew the conductor in 11 (4 with that crowding), and nothing in 14. With O₂ or O₃ as the only co-reactant, all 12 processes of Co, Cu, Ni and W really gave oxides, but it gave the metal in 7. It was off by a mean 122 K (23% of the absolute temperature; +89 K with its sign) in 11 lowest reported temperatures of growth, most of all on the nitrides, against 79 K for guessing their median. In 11 temperatures of decomposition, many only bounds and none on Cu or Ni, it was off by 264 K (51%; +264 K), or 135 K (26%; +84 K) with graphite, against 66 K. Those figures count as 650 °C the 2 that didn't grow below that, and the 7 that didn't decompose (1 with graphite)."], "members": [{"member": "NiSi(010)", "note": "Any metal from the precursor by itself grows at this compound face's rates, though it would soon cover the face, so such growth may be false. As the precursor lands, a ligand already lets go of much of its hold on the metal, so its binding includes that, and its first barriers aren't those of the whole molecule. Whether a search finds such a form is partly chance, and can make similar precursors' binding differ by over 2 eV. The precursor's carbon has no sink in the model's main runs, so any that stays shuts the face, and limits the growth by assumption. A lack of deposition by the precursor alone, or a window's upper end, is therefore no sign that it's stable. In the other limit, if its carbon can also become graphite with no barrier, which may be too easy, the precursor alone first goes on depositing at 175 °C in rev-vdW-DF2. Only bare C atoms and chains become graphite, so any other fragments can jam the face, and delay that by over 100 K. Near or below the simulated amounts of Ni*, DFT's layers rebuild the face or react, so their saturation is unsure, and a real face may go on reacting.", "rev-vdW-DF2": 0.0, "r²SCAN+rVV10": 0.0, "optB88-vdW": 0.0, "RPBE": 0.0}, {"member": "NiSi(111)", "note": "Any metal from the precursor by itself grows at this compound face's rates, though it would soon cover the face, so such growth may be false. As the precursor lands, a ligand already lets go of much of its hold on the metal, so its binding includes that, and its first barriers aren't those of the whole molecule. Whether a search finds such a form is partly chance, and can make similar precursors' binding differ by over 2 eV. The precursor's carbon has no sink in the model's main runs, so any that stays shuts the face, and limits the growth by assumption. A lack of deposition by the precursor alone, or a window's upper end, is therefore no sign that it's stable. In the other limit, if its carbon can also become graphite with no barrier, which may be too easy, the precursor alone first goes on depositing at 150 °C in rev-vdW-DF2. Only bare C atoms and chains become graphite, so any other fragments can jam the face, and delay that by over 100 K.", "rev-vdW-DF2": 0.0, "r²SCAN+rVV10": 0.0, "optB88-vdW": 0.0, "RPBE": 0.0}, {"member": "NiSi₂(111)", "note": "Any metal from the precursor by itself grows at this compound face's rates, though it would soon cover the face, so such growth may be false. As the precursor lands, a ligand already lets go of much of its hold on the metal, so its binding includes that, and its first barriers aren't those of the whole molecule. Whether a search finds such a form is partly chance, and can make similar precursors' binding differ by over 2 eV. The precursor's carbon has no sink in the model's main runs, so any that stays shuts the face, and limits the growth by assumption. A lack of deposition by the precursor alone, or a window's upper end, is therefore no sign that it's stable. In the other limit, if its carbon can also become graphite with no barrier, which may be too easy, the precursor alone first goes on depositing at 325 °C in rev-vdW-DF2. Only bare C atoms and chains become graphite, so any other fragments can jam the face, and delay that by over 100 K. Near or below the simulated amounts of Ni*, DFT's layers rebuild the face or react, so their saturation is unsure, and a real face may go on reacting.", "rev-vdW-DF2": 0.0, "r²SCAN+rVV10": 0.0, "optB88-vdW": 0.0, "RPBE": 0.0}, {"member": "δ-Ni₂Si(100)", "note": "Any metal from the precursor by itself grows at this compound face's rates, though it would soon cover the face, so such growth may be false. As the precursor lands, a ligand already lets go of much of its hold on the metal, so its binding includes that, and its first barriers aren't those of the whole molecule. Whether a search finds such a form is partly chance, and can make similar precursors' binding differ by over 2 eV. The precursor's carbon has no sink in the model's main runs, so any that stays shuts the face, and limits the growth by assumption. A lack of deposition by the precursor alone, or a window's upper end, is therefore no sign that it's stable. In the other limit, if its carbon can also become graphite with no barrier, which may be too easy, the precursor alone first goes on depositing at 50 °C in rev-vdW-DF2. Only bare C atoms and chains become graphite, so any other fragments can jam the face, and delay that by over 100 K.", "rev-vdW-DF2": 0.0, "r²SCAN+rVV10": 0.0, "optB88-vdW": 0.0, "RPBE": 0.0}], "agreement": {"margin": 25.0, "all methods but RPBE": {"on_each_member's_sign": {"agree": 0, "disagree": 0, "too_close_to_tell": 4}, "on_each_pair's_order": {"agree": 0, "disagree": 0, "too_close_to_tell": 6}}, "all methods": {"on_each_member's_sign": {"agree": 0, "disagree": 0, "too_close_to_tell": 4}, "on_each_pair's_order": {"agree": 0, "disagree": 0, "too_close_to_tell": 6}}, "r²SCAN+rVV10 against rev-vdW-DF2": {"on_each_member's_sign": {"agree": 0, "disagree": 0, "too_close_to_tell": 4}, "on_each_pair's_order": {"agree": 0, "disagree": 0, "too_close_to_tell": 6}, "mean_difference": 0.0, "mean_absolute_difference_as_percent_of_the_mean_size": null, "mean_absolute_difference_in_changes_between_members_as_percent_of_their_mean_size": null}, "optB88-vdW against rev-vdW-DF2": {"on_each_member's_sign": {"agree": 0, "disagree": 0, "too_close_to_tell": 4}, "on_each_pair's_order": {"agree": 0, "disagree": 0, "too_close_to_tell": 6}, "mean_difference": 0.0, "mean_absolute_difference_as_percent_of_the_mean_size": null, "mean_absolute_difference_in_changes_between_members_as_percent_of_their_mean_size": null}, "RPBE against rev-vdW-DF2": {"on_each_member's_sign": {"agree": 0, "disagree": 0, "too_close_to_tell": 4}, "on_each_pair's_order": {"agree": 0, "disagree": 0, "too_close_to_tell": 6}, "mean_difference": 0.0, "mean_absolute_difference_as_percent_of_the_mean_size": null, "mean_absolute_difference_in_changes_between_members_as_percent_of_their_mean_size": null}}}]}